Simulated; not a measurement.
{"series": "Local modes of C_S(0) across hosts", "what_changes": "the host", "about": "These values are gathered from the members' own records, and the series may have further members that aren't given here. A pair of members is compared in the methods that have both. The methods disagree on it if two put it in opposite orders, each by more than any stated margin, and it's otherwise too close to tell if one is within that margin. Signs are counted likewise. A percentage is null where the mean size is within the margin. Agreement between methods doesn't show that they're right.", "quantities": [{"quantity": "the harmonic wavenumber of the highest local vibrational mode of the defect's light atoms and their neighbours, in cm⁻¹", "methods_and_checks": ["Plane-wave PAW DFT in VASP, by finite displacements, in cells of 64 to 224 sites. Each method relaxes the defect itself, on one fixed lattice. A mode counts as local only outside the host's phonon bands, so a defect with none may still vibrate faster than one whose mode lies in a gap between them. Another method's value is for the mode that is highest in r²SCAN, though it may not be that method's own highest. It's r²SCAN's value times their ratio, which may be from a smaller cell or fewer k-points. A small v is a vacancy. For modes of heavier atoms, r²SCAN passed a check against 45 measured lines in semiconductors, with none in an oxide. It found no mode for one. Its harmonic values of the rest were 2.0% off on average and 9% at worst, and its changes between defects in one host were 8% off, with the right sign in 269 of the 270 that were over 3%. HSE06 was about 2% off, and PBEsol and RPBE 3 to 4% too low."], "members": [{"member": "bulk 2H-MoS₂", "note": "In r²SCAN it lies 31% above the host's phonon bands. The light atom with the largest share is C (92%), which is nearest to Mo at 2.01 Å and Mo at 2.01 Å.", "r²SCAN": 622.0, "HSE06": 635.0, "PBEsol": 617.0, "RPBE": 609.0}, {"member": "bulk 2H-WS₂", "note": "In r²SCAN it lies 47% above the host's phonon bands. The light atom with the largest share is C (96%), which is nearest to W at 2.02 Å and W at 2.02 Å.", "r²SCAN": 661.0, "HSE06": 666.0, "PBEsol": 653.0, "RPBE": 647.0}], "agreement": {"margin": 10.0, "all methods": {"on_each_member's_sign": {"agree": 2, "disagree": 0}, "on_each_pair's_order": {"agree": 1, "disagree": 0}}, "HSE06 against r²SCAN": {"on_each_member's_sign": {"agree": 2, "disagree": 0}, "on_each_pair's_order": {"agree": 1, "disagree": 0}, "mean_difference": 9.0, "mean_absolute_difference_as_percent_of_the_mean_size": 1.4, "mean_absolute_difference_in_changes_between_members_as_percent_of_their_mean_size": 20.5}, "PBEsol against r²SCAN": {"on_each_member's_sign": {"agree": 2, "disagree": 0}, "on_each_pair's_order": {"agree": 1, "disagree": 0}, "mean_difference": -6.5, "mean_absolute_difference_as_percent_of_the_mean_size": 1.0, "mean_absolute_difference_in_changes_between_members_as_percent_of_their_mean_size": 7.7}, "RPBE against r²SCAN": {"on_each_member's_sign": {"agree": 2, "disagree": 0}, "on_each_pair's_order": {"agree": 1, "disagree": 0}, "mean_difference": -13.5, "mean_absolute_difference_as_percent_of_the_mean_size": 2.1, "mean_absolute_difference_in_changes_between_members_as_percent_of_their_mean_size": 2.6}}}]}